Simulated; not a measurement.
{"series": "The (0001) films of TaN (WC type) with both faces ending in Ta, with F on the upper face", "what_changes": "the thickness", "about": "These values are gathered from the members' own records, and the series may have further members that aren't given here. A pair of members is compared in the methods that have both. The methods disagree on it if two put it in opposite orders, each by more than any stated margin, and it's otherwise too close to tell if one is within that margin. Signs are counted likewise. A percentage is null where the mean size is within the margin. Agreement between methods doesn't show that they're right.", "quantities": [{"quantity": "the ballistic conductance per area along [11-20], in 1/(fΩ m²)", "methods_and_checks": ["Plane-wave DFT in VASP, for perfect, free-standing cuts through the crystal, relaxed in r²SCAN, and scaled to each other method's lattice. The cover has one atom in every 2 repeats of the bare film, or 6.7 per nm². It's perfectly ordered, so it changes the bands but scatters nothing. Its atoms lie 2.9 Å apart, in rows that are 5.1 Å apart and run at 60° to [11-20] and 30° to [1-100]. PBEsol+SOC has spin–orbit coupling. Sizes are nominal. The ballistic conductance counts the open channels at 300 K, and isn't a resistivity. It hasn't been checked against measurements."], "members": [{"member": "0.72 nm, of Ta6FN4", "note": "It has moments in r²SCAN, unlike the bulk in these runs. r²SCAN tends to overestimate a metal's moments, so they may be too large or spurious. The methods differ by over half on the largest moment, which is part of their spread. In r²SCAN two starts ended in different states of the spins. ", "r²SCAN": 0.438, "PBEsol": 0.494, "RPBE": 0.493, "PBEsol+SOC": 0.468}, {"member": "1.30 nm, of Ta10FN8", "note": "It has moments in r²SCAN, unlike the bulk in these runs. r²SCAN tends to overestimate a metal's moments, so they may be too large or spurious. Only r²SCAN's values are of a state with spin, as the other methods' final runs have none, which is part of their spread. In r²SCAN its moments gain under 5 meV, and weren't checked on denser k-points, so the state with no spin may be as low. In r²SCAN two starts ended in different states of the spins. Of the bare film. The methods differ by over half on the largest moment, which is part of their spread.", "r²SCAN": 0.272, "PBEsol": 0.317, "RPBE": 0.306, "PBEsol+SOC": 0.277}], "agreement": {"margin": 0.001, "all methods": {"on_each_member's_sign": {"agree": 2, "disagree": 0}, "on_each_pair's_order": {"agree": 1, "disagree": 0}}, "PBEsol against r²SCAN": {"on_each_member's_sign": {"agree": 2, "disagree": 0}, "on_each_pair's_order": {"agree": 1, "disagree": 0}, "mean_difference": 0.0505, "mean_absolute_difference_as_percent_of_the_mean_size": 14.2, "mean_absolute_difference_in_changes_between_members_as_percent_of_their_mean_size": 6.6}, "RPBE against r²SCAN": {"on_each_member's_sign": {"agree": 2, "disagree": 0}, "on_each_pair's_order": {"agree": 1, "disagree": 0}, "mean_difference": 0.0445, "mean_absolute_difference_as_percent_of_the_mean_size": 12.5, "mean_absolute_difference_in_changes_between_members_as_percent_of_their_mean_size": 12.7}, "PBEsol+SOC against r²SCAN": {"on_each_member's_sign": {"agree": 2, "disagree": 0}, "on_each_pair's_order": {"agree": 1, "disagree": 0}, "mean_difference": 0.0175, "mean_absolute_difference_as_percent_of_the_mean_size": 4.9, "mean_absolute_difference_in_changes_between_members_as_percent_of_their_mean_size": 15.1}}}, {"quantity": "the ballistic conductance per area along [1-100], in 1/(fΩ m²)", "methods_and_checks": ["Plane-wave DFT in VASP, for perfect, free-standing cuts through the crystal, relaxed in r²SCAN, and scaled to each other method's lattice. The cover has one atom in every 2 repeats of the bare film, or 6.7 per nm². It's perfectly ordered, so it changes the bands but scatters nothing. Its atoms lie 2.9 Å apart, in rows that are 5.1 Å apart and run at 60° to [11-20] and 30° to [1-100]. PBEsol+SOC has spin–orbit coupling. Sizes are nominal. The ballistic conductance counts the open channels at 300 K, and isn't a resistivity. It hasn't been checked against measurements."], "members": [{"member": "0.72 nm, of Ta6FN4", "note": "It has moments in r²SCAN, unlike the bulk in these runs. r²SCAN tends to overestimate a metal's moments, so they may be too large or spurious. The methods differ by over half on the largest moment, which is part of their spread. In r²SCAN two starts ended in different states of the spins. ", "r²SCAN": 0.435, "PBEsol": 0.498, "RPBE": 0.497, "PBEsol+SOC": 0.472}, {"member": "1.30 nm, of Ta10FN8", "note": "It has moments in r²SCAN, unlike the bulk in these runs. r²SCAN tends to overestimate a metal's moments, so they may be too large or spurious. Only r²SCAN's values are of a state with spin, as the other methods' final runs have none, which is part of their spread. In r²SCAN its moments gain under 5 meV, and weren't checked on denser k-points, so the state with no spin may be as low. In r²SCAN two starts ended in different states of the spins. Of the bare film. The methods differ by over half on the largest moment, which is part of their spread.", "r²SCAN": 0.271, "PBEsol": 0.321, "RPBE": 0.309, "PBEsol+SOC": 0.28}], "agreement": {"margin": 0.001, "all methods": {"on_each_member's_sign": {"agree": 2, "disagree": 0}, "on_each_pair's_order": {"agree": 1, "disagree": 0}}, "PBEsol against r²SCAN": {"on_each_member's_sign": {"agree": 2, "disagree": 0}, "on_each_pair's_order": {"agree": 1, "disagree": 0}, "mean_difference": 0.0565, "mean_absolute_difference_as_percent_of_the_mean_size": 16.0, "mean_absolute_difference_in_changes_between_members_as_percent_of_their_mean_size": 7.9}, "RPBE against r²SCAN": {"on_each_member's_sign": {"agree": 2, "disagree": 0}, "on_each_pair's_order": {"agree": 1, "disagree": 0}, "mean_difference": 0.05, "mean_absolute_difference_as_percent_of_the_mean_size": 14.2, "mean_absolute_difference_in_changes_between_members_as_percent_of_their_mean_size": 14.6}, "PBEsol+SOC against r²SCAN": {"on_each_member's_sign": {"agree": 2, "disagree": 0}, "on_each_pair's_order": {"agree": 1, "disagree": 0}, "mean_difference": 0.023, "mean_absolute_difference_as_percent_of_the_mean_size": 6.5, "mean_absolute_difference_in_changes_between_members_as_percent_of_their_mean_size": 17.1}}}, {"quantity": "the adsorption energy over half a molecule, in eV", "methods_and_checks": ["Plane-wave DFT in VASP, for perfect, free-standing cuts through the crystal, relaxed in r²SCAN, and scaled to each other method's lattice. The cover has one atom in every 2 repeats of the bare film, or 6.7 per nm². It's perfectly ordered, so it changes the bands but scatters nothing. Its atoms lie 2.9 Å apart, in rows that are 5.1 Å apart and run at 60° to [11-20] and 30° to [1-100]. PBEsol+SOC has spin–orbit coupling. Sizes are nominal. The ballistic conductance counts the open channels at 300 K, and isn't a resistivity. It hasn't been checked against measurements."], "members": [{"member": "0.72 nm, of Ta6FN4", "note": "It has moments in r²SCAN, unlike the bulk in these runs. r²SCAN tends to overestimate a metal's moments, so they may be too large or spurious. The methods differ by over half on the largest moment, which is part of their spread. In r²SCAN two starts ended in different states of the spins. ", "r²SCAN": -5.24, "PBEsol": -4.91, "RPBE": -4.52}, {"member": "1.30 nm, of Ta10FN8", "note": "It has moments in r²SCAN, unlike the bulk in these runs. r²SCAN tends to overestimate a metal's moments, so they may be too large or spurious. Only r²SCAN's values are of a state with spin, as the other methods' final runs have none, which is part of their spread. In r²SCAN its moments gain under 5 meV, and weren't checked on denser k-points, so the state with no spin may be as low. In r²SCAN two starts ended in different states of the spins. Of the bare film. The methods differ by over half on the largest moment, which is part of their spread.", "r²SCAN": -5.21, "PBEsol": -4.9, "RPBE": -4.5}], "agreement": {"margin": 0.03, "all methods": {"on_each_member's_sign": {"agree": 2, "disagree": 0}, "on_each_pair's_order": {"agree": 0, "disagree": 0, "too_close_to_tell": 1}}, "PBEsol against r²SCAN": {"on_each_member's_sign": {"agree": 2, "disagree": 0}, "on_each_pair's_order": {"agree": 0, "disagree": 0, "too_close_to_tell": 1}, "mean_difference": 0.32, "mean_absolute_difference_as_percent_of_the_mean_size": 6.1, "mean_absolute_difference_in_changes_between_members_as_percent_of_their_mean_size": 66.7}, "RPBE against r²SCAN": {"on_each_member's_sign": {"agree": 2, "disagree": 0}, "on_each_pair's_order": {"agree": 0, "disagree": 0, "too_close_to_tell": 1}, "mean_difference": 0.715, "mean_absolute_difference_as_percent_of_the_mean_size": 13.7, "mean_absolute_difference_in_changes_between_members_as_percent_of_their_mean_size": 33.3}}}]}